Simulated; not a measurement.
{"material": "Fm-3m Ca(100) on F-43m NbRuSb(100)", "family": "metals on semiconductors and insulators", "design": {"substrate": "NbRuSb", "film": "Ca", "fit": 1}, "method": "One abrupt interface between two stoichiometric slabs in vacuum, at 0 K, with the film strained to the substrate. Indices are on the axes of each space group's standard setting. Each crystal was relaxed beforehand in r²SCAN+rVV10 in VASP. The learned potential PET-MAD ranked its faces and endings, and with D3 chose the arrangement, and but for magnetic metals and some other magnets set the film's thinning and inner displacements and each slab's far face, which DFT holds as they are. r²SCAN+rVV10 in our DFT code (PAW, 480 eV, dipole correction) relaxed up to 6 Å on each side of the interface, and the same atoms of each slab alone, for up to three pairs of endings. The values are those of the pair with the highest work of separation less the cost of its two cuts, which is the potential's less what the bare slabs gain in DFT. Band edges are those of the unstrained bulk crystals in HSE06, plus any spin–orbit shift from r²SCAN in VASP, lined up by the atoms' potentials in each slab's middle, and followed to the interface along any field there.", "check_against_measurements": {"summary": "The barriers were compared with published measurements on 249 pairs, whatever face was measured and with a pair's two barriers related by its measured gap, and were 0.45 eV off for electrons and 0.53 for holes (root mean square), with the largest misses on wide gaps. Their differences between two substrates under one metal beat predicting none, though for electrons only narrowly without the gaps of over 5 eV, but those between two metals on one substrate didn't: they were 0.44 eV off against 0.38, though 70% of those measured at 0.2 eV or more had the right sign. The works were compared with those of 62 pairs, mostly from liquid drops on ceramics or glass and then raised by 28% (the median by which the solid metals' calculated surface energies exceed their liquids' measured surface tensions), and were 0.76 J/m² too high on average, most of all on nitrides, SiC and diamond, and their differences were worse than predicting none (1.04 against 0.54 J/m²). The dipole is unchecked. Where two metals' barriers were calculated to differ by 0.65 eV or more, the measured difference was typically a third of that, so a ranking of metals is the calculation's, and may not hold in real contacts. The 25 electron barriers that were calculated at 0.6 eV or less, with 1.5 eV or more for holes, were 0.5 eV too low on average. About a fifth of the library was added after this comparison: most of its magnets, ordered alloys and semimetals, every crystal of over 24 atoms, and those with Pr, Nd or a noble gas. Eleven electron barriers with those metals, seven of them Cr's, were then 0.77 eV off, or 0.43 without Cr on BN, which was 2.2 eV too low. Three more were stopped unfinished.", "properties": {"electron barrier": {"bar": "missed, with an error in a change of substrate of 0.63 eV, against a bar of 0.40 and 1.31 for predicting no change", "least_change_taken_as_resolved": "0.65 eV"}, "hole barrier": {"bar": "missed, with an error in a change of substrate of 0.80 eV, against a bar of 0.40 and 1.71 for predicting no change", "least_change_taken_as_resolved": "0.8 eV"}}, "failed": {"a barrier's change between two metals on one substrate": "an error of 0.44 eV, against a bar of 0.40 and 0.38 for predicting no change", "work of separation": "an error in a change of 1.04 J/m², against a bar of 0.45 and 0.54 for predicting no change"}}, "known_limit": "Against measurements of liquid metals on crystals with a gap, this method's works of separation did worse than predicting no change. They are those of ideal, clean faces, and can be many times the measured ones, above all on diamond, SiC and nitrides. Our DFT code often warns that a k-mesh, which is shifted off Γ, lacks the crystal's symmetry. For 107 bulk crystals with that warning, the HSE06 gaps were within 0.1 eV of VASP's. Its effect on the slabs is untested.", "warnings": ["Nothing tests how far the two crystals would react in time, or whether this interface could be grown. Other faces, endings or oxygen contents can give very different values."], "caution": "Some of these results are doubtful; see the notes after them.", "substrate": {"formula": "NbRuSb", "space_group": "F-43m", "lattice_lengths_A": [6.15, 6.15, 6.15], "face": "(100)", "cells_in_the_ending": 2, "outer_planes_before_relaxing": "Ru, Nb₂Sb₂ at 1.5 Å", "on_the_relaxed_bare_face": "each element's outermost atom lies at a depth of 0.0 Å for Ru, 1.1 Å for Sb and 1.3 Å for Nb", "hse06_gap_eV": 0.99, "r2scan_rvv10_gap_without_spin_orbit_coupling_eV": 0.56, "spin_orbit_coupling_included": true, "bare_ionisation_energy_eV": 4.55, "bare_electron_affinity_eV": 3.56}, "film": {"formula": "Ca", "space_group": "Fm-3m", "lattice_lengths_A": [5.555, 5.555, 5.555], "face": "(100)", "cells_in_the_ending": 1, "outer_planes_before_relaxing": "Ca, Ca at 2.8 Å", "note": "The lattice lengths are the unstrained crystal's, and the bare levels the strained film's.", "bare_work_function_eV": 2.84}, "fit": "5 cells of Ca(100) on 4 of NbRuSb(100), with [031] along [01-1], in 75.6 Å² and 121 atoms; the film is strained by −1.0% and −1.0% in the plane and +1.1% along its normal", "values": {"electron_barrier_eV": 0.27, "hole_barrier_eV": 0.72, "work_of_separation_J_per_m2": 2.1, "shortest_distance_across_A": 3.05, "interface_dipole_eV": -0.99}, "standard_errors": {"electron_barrier_eV": 0.2, "hole_barrier_eV": 0.2, "interface_dipole_eV": 0.2}, "definitions": {"electron_barrier_eV": "The substrate's conduction edge less the Fermi level.", "hole_barrier_eV": "The Fermi level less the substrate's valence edge.", "work_of_separation_J_per_m2": "The energy to part the interface into two relaxed slabs, with the film still strained.", "shortest_distance_across_A": "The shortest distance between an atom of the substrate and one of the film.", "interface_dipole_eV": "How far joining raises the film's levels against the substrate's, from where a common vacuum level puts them.", "standard_errors": "Rough allowances for tied endings, a field in a slab, charge in r²SCAN's bands or a semimetal's gap on the k-mesh. They aren't statistical, and leave out the method's own error."}, "search": ["the learned potential PET-MAD, with D3's dispersion, relaxed 32 placings, and has a work of separation of 2.00 J/m² for this one", "NbRuSb(100) is made neutral by a partly filled outer plane, and ends, before relaxing and in 2 cells of its face, in Ru, Nb₂Sb₂ at 1.5 Å"], "other_endings": [], "bonding": "shortest distance across 3.05 Å (Ca–Sb, the film's atom first); contacts within 1.17 times their covalent radii and 0.7 Å of both atoms' shortest: Ca–Sb 13.2 per nm² at 3.05–3.46 Å, Ca–Ru 10.6 per nm² at 3.09–3.45 Å, Ca–Nb 13.2 per nm² at 3.20–3.61 Å", "structure": {"cell_A": [[0.0, 8.697, 0.0], [-8.697, 0.0, 0.0], [0.0, 0.0, 50.4]], "symbols": "Ru Nb Sb Nb Sb Ru Ru Nb Sb Nb Sb Ru Ru Nb Sb Nb Sb Ru Ru Nb Sb Nb Sb Ru Ru Nb Sb Nb Sb Ru Ru Nb Sb Nb Sb Ru Ru Nb Sb Nb Sb Ru Ru Nb Sb Nb Sb Ru Ru Nb Sb Nb Sb Ru Ru Nb Sb Nb Sb Ru Ru Nb Sb Nb Sb Ru Ru Nb Sb Nb Sb Ru Ru Nb Sb Nb Sb Ru Ru Nb Sb Nb Sb Ru Ru Nb Sb Nb Sb Ru Ru Nb Sb Nb Sb Ru Ca Ca Ca Ca Ca Ca Ca Ca Ca Ca Ca Ca Ca Ca Ca Ca Ca Ca Ca Ca Ca Ca Ca Ca Ca", "substrate_atoms": 96, "positions_from_the_learned_potential_A": [[-6.52, 4.36, 6.91], [-6.52, 2.33, 8.22], [-0.25, 4.35, 7.94], [-2.17, 2.02, 8.23], [-4.1, 4.35, 7.94], [-8.69, 2.18, 9.65], [-8.7, 6.53, 9.65], [-4.33, 4.35, 11.15], [-2.17, 2.17, 11.2], [-0.01, 4.35, 11.15], [-6.52, 2.18, 11.2], [-6.52, 4.35, 12.7], [-2.17, 4.35, 12.7], [-6.52, 2.17, 14.24], [0.0, 4.35, 14.24], [-6.52, 6.52, 14.24], [0.0, 0.0, 14.24], [-0.0, 2.17, 15.78], [-0.0, 6.52, 15.78], [-4.35, 4.35, 17.31], [-6.52, 6.52, 17.31], [0.0, 4.35, 17.31], [-6.52, 2.17, 17.31], [-6.52, 4.35, 18.85], [-2.17, 4.35, 18.85], [-2.17, 6.52, 20.39], [0.0, 4.35, 20.39], [-2.17, 2.17, 20.39], [0.0, 0.0, 20.39], [0.0, 2.17, 21.92], [0.0, 6.52, 21.92], [-4.35, 4.35, 23.46], [-6.52, 6.52, 23.46], [0.0, 4.35, 23.46], [-6.52, 2.17, 23.46], [-6.52, 4.35, 25.0], [-2.17, 4.35, 25.0], [-2.17, 6.52, 26.53], [-0.0, 4.35, 26.5], [-2.18, 2.17, 26.53], [-8.69, 8.7, 26.48], [-8.7, 2.18, 28.07], [-8.68, 6.53, 28.06], [-8.49, 0.02, 29.45], [-2.2, 1.91, 29.66], [-0.18, 4.36, 29.53], [-6.54, 2.41, 29.77], [-2.17, 4.34, 30.95], [-2.17, 0.01, 6.91], [-2.17, 6.68, 8.22], [-4.59, 0.01, 7.94], [-6.52, 6.37, 8.23], [-8.45, 0.01, 7.94], [-4.35, 6.53, 9.65], [-4.35, 2.18, 9.65], [-8.68, 0.0, 11.15], [-6.52, 6.52, 11.2], [-4.36, 0.0, 11.15], [-2.17, 6.53, 11.2], [-2.17, 0.0, 12.7], [-6.52, 0.0, 12.7], [-2.17, 6.52, 14.24], [-4.35, 0.0, 14.24], [-2.17, 2.17, 14.24], [-4.35, 4.35, 14.24], [-4.35, 6.52, 15.78], [-4.35, 2.17, 15.78], [0.0, 0.0, 17.31], [-2.17, 2.17, 17.31], [-4.35, 0.0, 17.31], [-2.17, 6.52, 17.31], [-2.17, 0.0, 18.85], [-6.52, 0.0, 18.85], [-6.52, 2.17, 20.39], [-4.35, 0.0, 20.39], [-6.52, 6.52, 20.39], [-4.35, 4.35, 20.39], [-4.35, 6.52, 21.92], [-4.35, 2.17, 21.92], [0.0, 0.0, 23.46], [-2.17, 2.17, 23.46], [-4.35, 0.0, 23.46], [-2.17, 6.52, 23.46], [-2.17, 0.0, 25.0], [-6.52, 0.0, 25.0], [-6.53, 2.18, 26.54], [-4.35, 8.69, 26.48], [-6.52, 6.51, 26.54], [-4.35, 4.34, 26.5], [-4.35, 6.51, 28.07], [-4.37, 2.16, 28.07], [-4.17, 4.33, 29.52], [-6.51, 6.28, 29.77], [-4.56, 8.67, 29.46], [-2.15, 6.78, 29.66], [-6.52, 8.69, 30.97], [-4.78, 0.87, 43.49], [-2.17, 0.01, 40.77], [-4.78, 0.88, 37.98], [-2.17, 0.01, 35.19], [-4.23, 1.75, 32.13], [-1.3, 2.61, 43.49], [-7.39, 1.75, 40.77], [-1.3, 2.62, 37.98], [-7.18, 1.7, 35.17], [-0.39, 2.08, 32.13], [-3.04, 6.09, 43.49], [-0.43, 5.23, 40.77], [-3.04, 6.1, 37.98], [-0.47, 5.02, 35.15], [-3.94, 6.62, 32.14], [-8.26, 7.83, 43.49], [-5.65, 6.97, 40.77], [-8.26, 7.84, 37.98], [-5.86, 7.02, 35.16], [-0.12, 6.94, 32.12], [-6.52, 4.35, 43.49], [-3.91, 3.49, 40.77], [-6.52, 4.36, 37.98], [-3.86, 3.7, 35.15], [-6.52, 4.35, 32.23]], "relaxed_positions_A": [[-6.52, 4.36, 6.91], [-6.52, 2.33, 8.22], [-0.25, 4.35, 7.94], [-2.17, 2.02, 8.23], [-4.1, 4.35, 7.94], [-8.69, 2.18, 9.65], [-8.7, 6.53, 9.65], [-4.33, 4.35, 11.15], [-2.17, 2.17, 11.2], [-0.01, 4.35, 11.15], [-6.52, 2.18, 11.2], [-6.52, 4.35, 12.7], [-2.17, 4.35, 12.7], [-6.52, 2.17, 14.24], [0.0, 4.35, 14.24], [-6.52, 6.52, 14.24], [0.0, 0.0, 14.24], [0.0, 2.17, 15.78], [0.0, 6.52, 15.78], [-4.35, 4.35, 17.31], [-6.52, 6.52, 17.31], [0.0, 4.35, 17.31], [-6.52, 2.17, 17.31], [-6.52, 4.35, 18.85], [-2.17, 4.35, 18.85], [-2.17, 6.52, 20.39], [0.0, 4.35, 20.39], [-2.17, 2.17, 20.39], [0.0, 0.0, 20.39], [0.0, 2.17, 21.92], [0.0, 6.52, 21.92], [-4.35, 4.35, 23.46], [-6.52, 6.52, 23.46], [0.0, 4.35, 23.46], [-6.52, 2.17, 23.46], [-6.52, 4.35, 25.0], [-2.17, 4.35, 25.0], [-2.17, 6.52, 26.56], [0.0, 4.35, 26.51], [-2.18, 2.17, 26.56], [-8.7, 8.7, 26.49], [-8.7, 2.18, 28.07], [-8.67, 6.53, 28.07], [-8.46, 0.02, 29.48], [-2.21, 1.91, 29.67], [-0.19, 4.36, 29.54], [-6.54, 2.41, 29.78], [-2.17, 4.35, 31.0], [-2.17, 0.01, 6.91], [-2.17, 6.68, 8.22], [-4.59, 0.01, 7.94], [-6.52, 6.37, 8.23], [-8.45, 0.01, 7.94], [-4.35, 6.53, 9.65], [-4.35, 2.18, 9.65], [-8.68, 0.0, 11.15], [-6.52, 6.52, 11.2], [-4.36, 0.0, 11.15], [-2.17, 6.53, 11.2], [-2.17, 0.0, 12.7], [-6.52, 0.0, 12.7], [-2.17, 6.52, 14.24], [-4.35, 0.0, 14.24], [-2.17, 2.17, 14.24], [-4.35, 4.35, 14.24], [-4.35, 6.52, 15.78], [-4.35, 2.17, 15.78], [0.0, 0.0, 17.31], [-2.17, 2.17, 17.31], [-4.35, 0.0, 17.31], [-2.17, 6.52, 17.31], [-2.17, 0.0, 18.85], [-6.52, 0.0, 18.85], [-6.52, 2.17, 20.39], [-4.35, 0.0, 20.39], [-6.52, 6.52, 20.39], [-4.35, 4.35, 20.39], [-4.35, 6.52, 21.92], [-4.35, 2.17, 21.92], [0.0, 0.0, 23.46], [-2.17, 2.17, 23.46], [-4.35, 0.0, 23.46], [-2.17, 6.52, 23.46], [-2.17, 0.0, 25.0], [-6.52, 0.0, 25.0], [-6.53, 2.18, 26.58], [-4.35, 8.69, 26.49], [-6.52, 6.52, 26.58], [-4.35, 4.35, 26.51], [-4.35, 6.52, 28.07], [-4.38, 2.17, 28.07], [-4.16, 4.34, 29.54], [-6.5, 6.29, 29.78], [-4.59, 8.68, 29.48], [-2.14, 6.78, 29.67], [-6.52, 8.7, 31.08], [-4.78, 0.87, 43.43], [-2.17, 0.01, 40.71], [-4.78, 0.88, 37.91], [-2.17, 0.01, 35.19], [-4.21, 1.78, 32.09], [-1.3, 2.61, 43.43], [-7.39, 1.74, 40.71], [-1.3, 2.62, 37.91], [-7.17, 1.69, 35.13], [-0.38, 2.05, 32.11], [-3.04, 6.09, 43.43], [-0.43, 5.22, 40.71], [-3.04, 6.1, 37.91], [-0.49, 5.0, 35.1], [-3.97, 6.65, 32.11], [-8.26, 7.83, 43.43], [-5.65, 6.96, 40.71], [-8.26, 7.84, 37.91], [-5.87, 7.03, 35.12], [-0.14, 6.91, 32.09], [-6.52, 4.35, 43.43], [-3.91, 3.48, 40.71], [-6.52, 4.36, 37.91], [-3.85, 3.72, 35.09], [-6.52, 4.35, 32.21]], "largest_force_eV_per_A": 0.06}, "notes_on_the_results": {"warnings": ["Alone, the slab of NbRuSb has states deep in its gap, as a face that isn't fully reconstructed does. Its bare levels, the dipole and the work may therefore be far from a real surface's, and so may the line-up where the crystals hardly bond.", "The Fermi level has reached r²SCAN's own conduction band, whose carriers hold it back, so the barriers are less sure. The edges are read just behind the relaxed atoms."]}, "run_times": ["structure search with the learned potential PET-MAD and D3 (121 atoms): 142 s on 16 vCPUs (AMD EPYC).", "r²SCAN+rVV10 potentials and edges of a bulk crystal in our DFT code (3 atoms): 7 s on 16 vCPUs (Intel Xeon).", "HSE06 band edges of a bulk crystal in our DFT code (3 atoms): 9 s on 16 vCPUs (AMD EPYC).", "r²SCAN+rVV10 relaxation of a slab in our DFT code, 3 runs (25 to 121 atoms): 20 to 668 s each on 16 vCPUs (Intel Xeon).", "r²SCAN+rVV10 single point of a slab in our DFT code, 3 runs (25 to 121 atoms): 14 to 403 s each on 16 vCPUs (AMD EPYC, Intel Xeon)."]}